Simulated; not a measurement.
{"series": "Ordered monolayers: R = biphenyl-4-yl; bare TiN(100); 3.74 molecules per nm²", "what_changes": "the head", "about": "These values are gathered from the members' own records, and the series may have further members that aren't given here. A pair of members is compared in the methods that have both. The methods disagree on it if two put it in opposite orders, each by more than any stated margin, and it's otherwise too close to tell if one is within that margin. Signs are counted likewise. A percentage is null where the mean size is within the margin. Agreement between methods doesn't show that they're right.", "quantities": [{"quantity": "the energy of the equation, per molecule, in eV", "methods_and_checks": ["Plane-wave PAW DFT in VASP 6.6.1, at 0 K with no vibrations. rev-vdW-DF2 relaxed the structures, and r²SCAN+rVV10, optB88-vdW and BEEF-vdW are single points on those. These calculations missed our marks against measured monolayers, as their changes of work function are off by 69 to 87%, mostly too negative, and their energies are unchecked. A second, harder search of 55 random layers found a packing over 0.1 eV lower for 3 of them, by up to 0.3 eV (16%). It moved their changes of work function, which depend strongly on the packing, by about 0.14 eV (12%) on average, and by up to 1.6 eV."], "members": [{"member": "R–COOH → RCOO* + ½ H₂", "rev-vdW-DF2": -2.86, "r²SCAN+rVV10": -3.14, "optB88-vdW": -3.27, "BEEF-vdW": -2.62}, {"member": "R–PO(OH)₂ → RPO₃H* + ½ H₂", "rev-vdW-DF2": -3.72, "r²SCAN+rVV10": -4.09, "optB88-vdW": -4.19, "BEEF-vdW": -3.18}, {"member": "R–SH → RS* + ½ H₂", "rev-vdW-DF2": -1.88, "r²SCAN+rVV10": -2.07, "optB88-vdW": -2.23, "BEEF-vdW": -1.37}], "agreement": {"margin": 0.1, "all methods": {"on_each_member's_sign": {"agree": 3, "disagree": 0}, "on_each_pair's_order": {"agree": 3, "disagree": 0}}, "r²SCAN+rVV10 against rev-vdW-DF2": {"on_each_member's_sign": {"agree": 3, "disagree": 0}, "on_each_pair's_order": {"agree": 3, "disagree": 0}, "mean_difference": -0.28, "mean_absolute_difference_as_percent_of_the_mean_size": 9.9, "mean_absolute_difference_in_changes_between_members_as_percent_of_their_mean_size": 9.8}, "optB88-vdW against rev-vdW-DF2": {"on_each_member's_sign": {"agree": 3, "disagree": 0}, "on_each_pair's_order": {"agree": 3, "disagree": 0}, "mean_difference": -0.41, "mean_absolute_difference_as_percent_of_the_mean_size": 14.5, "mean_absolute_difference_in_changes_between_members_as_percent_of_their_mean_size": 6.5}, "BEEF-vdW against rev-vdW-DF2": {"on_each_member's_sign": {"agree": 3, "disagree": 0}, "on_each_pair's_order": {"agree": 3, "disagree": 0}, "mean_difference": 0.43, "mean_absolute_difference_as_percent_of_the_mean_size": 15.2, "mean_absolute_difference_in_changes_between_members_as_percent_of_their_mean_size": 16.3}}}, {"quantity": "the change of work function, in eV", "methods_and_checks": ["Plane-wave PAW DFT in VASP 6.6.1, at 0 K with no vibrations. rev-vdW-DF2 relaxed the structures, and r²SCAN+rVV10, optB88-vdW and BEEF-vdW are single points on those. These calculations missed our marks against measured monolayers, as their changes of work function are off by 69 to 87%, mostly too negative, and their energies are unchecked. A second, harder search of 55 random layers found a packing over 0.1 eV lower for 3 of them, by up to 0.3 eV (16%). It moved their changes of work function, which depend strongly on the packing, by about 0.14 eV (12%) on average, and by up to 1.6 eV."], "members": [{"member": "R–COOH → RCOO* + ½ H₂", "rev-vdW-DF2": -0.15, "r²SCAN+rVV10": -0.04, "optB88-vdW": -0.13, "BEEF-vdW": -0.03}, {"member": "R–PO(OH)₂ → RPO₃H* + ½ H₂", "rev-vdW-DF2": 0.16, "r²SCAN+rVV10": 0.29, "optB88-vdW": 0.19, "BEEF-vdW": 0.28}, {"member": "R–SH → RS* + ½ H₂", "rev-vdW-DF2": 0.82, "r²SCAN+rVV10": 1.02, "optB88-vdW": 0.86, "BEEF-vdW": 0.97}], "agreement": {"margin": 0.3, "all methods": {"on_each_member's_sign": {"agree": 1, "disagree": 0, "too_close_to_tell": 2}, "on_each_pair's_order": {"agree": 3, "disagree": 0}}, "r²SCAN+rVV10 against rev-vdW-DF2": {"on_each_member's_sign": {"agree": 1, "disagree": 0, "too_close_to_tell": 2}, "on_each_pair's_order": {"agree": 3, "disagree": 0}, "mean_difference": 0.147, "mean_absolute_difference_as_percent_of_the_mean_size": 38.9, "mean_absolute_difference_in_changes_between_members_as_percent_of_their_mean_size": 9.3}, "optB88-vdW against rev-vdW-DF2": {"on_each_member's_sign": {"agree": 1, "disagree": 0, "too_close_to_tell": 2}, "on_each_pair's_order": {"agree": 3, "disagree": 0}, "mean_difference": 0.03, "mean_absolute_difference_as_percent_of_the_mean_size": 8.0, "mean_absolute_difference_in_changes_between_members_as_percent_of_their_mean_size": 2.1}, "BEEF-vdW against rev-vdW-DF2": {"on_each_member's_sign": {"agree": 1, "disagree": 0, "too_close_to_tell": 2}, "on_each_pair's_order": {"agree": 3, "disagree": 0}, "mean_difference": 0.13, "mean_absolute_difference_as_percent_of_the_mean_size": 34.5, "mean_absolute_difference_in_changes_between_members_as_percent_of_their_mean_size": 3.1}}}]}